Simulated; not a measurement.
{"formula": "Rb3LuP2", "space_group": "Ibam", "property": "Bader charges", "method": {"name": "r²SCAN+rVV10, with Bader's analysis of the density", "program": "our DFT code", "known_error": "In our tests on over 100 crystals, our DFT code's and VASP's mean charges of an element differed by 0.01 e in the median, and by about 0.3 e at most, in perchlorates, where our DFT code's match a calculation with all the electrons."}, "notes": ["A Bader charge is not an oxidation state: in a salt it's usually smaller, and in an alloy it also counts how the atoms share the space.", "Our own script averages the atoms' charges, and gives any maximum of the density on a bond between two like atoms of a non-metal or metalloid to those atoms.", "The remaining notes are on the crystal's structure and ground state.", "The gap in r²SCAN+rVV10 is typically 20 to 30% too narrow, by our tests."], "structure": {"cell": {"a": 8.03, "b": 15.171, "c": 6.994}, "sites": [["Rb", "4a", 0, 0, 0.25], ["Rb", "8j", 0.2193, 0.3118, 0], ["Lu", "4b", 0.5, 0, 0.25], ["P", "8j", 0.1828, 0.594, 0]], "relaxed_in": "r²SCAN+rVV10", "starting_structure": "a guess, made by putting other elements into another crystal's structure, and relaxing or resizing it with learned potentials"}, "values": {"mean_charges_e": {"Rb": 0.73, "Lu": 1.69, "P": -1.94}, "mean_basin_volumes_Å3": {"Rb": 32.2, "Lu": 17.1, "P": 48.4}}, "ground_state": {"method": "r²SCAN+rVV10", "program": "our DFT code", "energy_above_hull_meV_per_atom": 9, "magnetic_order": "none"}, "run_times": {"this_property": ["Our DFT code, r²SCAN+rVV10 single point with Bader charges (12 atoms, 96 k-points): 23 s on 4 vCPUs (AMD EPYC)."]}}